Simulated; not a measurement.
{"series": "Selective deposition: MoO₂Cl₂ [dichlorodioxomolybdenum] on a layer of CF₃COOH [trifluoroacetic acid] on each surface", "what_changes": "the surface", "about": "These values are gathered from the members' own records, and the series may have further members that aren't given here. A pair of members is compared in the methods that have both. The methods disagree on it if two put it in opposite orders, each by more than any stated margin, and it's otherwise too close to tell if one is within that margin. Signs are counted likewise. A percentage is null where the mean size is within the margin. Agreement between methods doesn't show that they're right.", "quantities": [{"quantity": "the whole precursor's adsorption energy on the full layer, in eV", "methods_and_checks": ["Plane-wave PAW DFT on slabs in the DFT code. Learned potentials proposed the structures, r²SCAN+rVV10 converged them, and any other method is a single point on those. Energies have no zero-point terms. Each member has the fastest of its searched reactions, by transition-state theory at 250 °C and 10 Pa, so the sort can change along the series. A product can fall back until its by-product leaves, or until a further step uses it up, which is assumed to take a second. An H atom that splits off an arriving molecule on a metal is assumed not to return. The layer is one packing in a small periodic cell, on an ideal slab, and a missing molecule repeats in every cell. A real layer has a range of gaps, and boundaries and dirt, and can spread aside to make room. A co-reactant can also change it, as by hydrolysing a silane's remaining ligands. So these numbers don't say whether a real film grows. No barrier in a layer has been checked against a measurement. Forty cases on layers were searched again, from another seed and with twice the effort. In r²SCAN+rVV10, 76 bound states moved by 0.06 eV on average (5% of the binding), and three were lower by 0.2 to 0.9 eV. 126 reactions' tops moved by 0.15 eV (13% of their mean distance from the gas's level): 12 were lower by 0.2 to 1.3 eV, and 14 higher by 0.2 to 1.0. So the fastest rate at 250 °C moved over a hundredfold on 17 of 75 faces. Both searches share their potentials and their rules for sites, and can miss the same path. These are calculated steps on ideal slabs, and no forecast of whether or where a film grows, even where the methods agree. A rule that we built on such steps called 22 of 50 published cases of selective deposition rightly (44%), where always saying “no selectivity” gets 25."], "members": [{"member": "amorphous Al₂O₃ with 7.2 OH per nm²", "r²SCAN+rVV10": -0.79, "rev-vdW-DF2": -0.49, "optB88-vdW": -0.81, "HSE06-D3(BJ)": -0.71, "ωB97M-V": -0.77}, {"member": "amorphous SiO₂ with 4.1 OH per nm²", "r²SCAN+rVV10": -0.53, "rev-vdW-DF2": -0.34, "optB88-vdW": -0.53, "HSE06-D3(BJ)": -0.42, "ωB97M-V": -0.48}, {"member": "amorphous Si₃N₄ with 4.3 NH₂ and 4.3 NH per nm²", "r²SCAN+rVV10": -0.83, "rev-vdW-DF2": -0.54, "optB88-vdW": -0.83, "HSE06-D3(BJ)": -0.84, "ωB97M-V": -0.82}, {"member": "bare Mo(110)", "r²SCAN+rVV10": -1.93, "rev-vdW-DF2": -1.44, "optB88-vdW": -1.61}, {"member": "bare TiN(100)", "r²SCAN+rVV10": -0.3, "rev-vdW-DF2": -0.21, "optB88-vdW": -0.35}], "agreement": {"margin": 0.1, "all methods": {"on_each_member's_sign": {"agree": 5, "disagree": 0}, "on_each_pair's_order": {"agree": 9, "disagree": 0, "too_close_to_tell": 1}}, "rev-vdW-DF2 against r²SCAN+rVV10": {"on_each_member's_sign": {"agree": 5, "disagree": 0}, "on_each_pair's_order": {"agree": 9, "disagree": 0, "too_close_to_tell": 1}, "mean_difference": 0.272, "mean_absolute_difference_as_percent_of_the_mean_size": 31.1, "mean_absolute_difference_in_changes_between_members_as_percent_of_their_mean_size": 25.6}, "optB88-vdW against r²SCAN+rVV10": {"on_each_member's_sign": {"agree": 5, "disagree": 0}, "on_each_pair's_order": {"agree": 9, "disagree": 0, "too_close_to_tell": 1}, "mean_difference": 0.05, "mean_absolute_difference_as_percent_of_the_mean_size": 8.9, "mean_absolute_difference_in_changes_between_members_as_percent_of_their_mean_size": 21.3}, "HSE06-D3(BJ) against r²SCAN+rVV10": {"on_each_member's_sign": {"agree": 3, "disagree": 0}, "on_each_pair's_order": {"agree": 2, "disagree": 0, "too_close_to_tell": 1}, "mean_difference": 0.06, "mean_absolute_difference_as_percent_of_the_mean_size": 9.3, "mean_absolute_difference_in_changes_between_members_as_percent_of_their_mean_size": 40.0}, "ωB97M-V against r²SCAN+rVV10": {"on_each_member's_sign": {"agree": 3, "disagree": 0}, "on_each_pair's_order": {"agree": 2, "disagree": 0, "too_close_to_tell": 1}, "mean_difference": 0.0267, "mean_absolute_difference_as_percent_of_the_mean_size": 3.7, "mean_absolute_difference_in_changes_between_members_as_percent_of_their_mean_size": 13.3}}}, {"quantity": "the energy of the fastest reaction's top on the full layer, from the reactants, in eV", "methods_and_checks": ["Plane-wave PAW DFT on slabs in the DFT code. Learned potentials proposed the structures, r²SCAN+rVV10 converged them, and any other method is a single point on those. Energies have no zero-point terms. Each member has the fastest of its searched reactions, by transition-state theory at 250 °C and 10 Pa, so the sort can change along the series. A product can fall back until its by-product leaves, or until a further step uses it up, which is assumed to take a second. An H atom that splits off an arriving molecule on a metal is assumed not to return. The layer is one packing in a small periodic cell, on an ideal slab, and a missing molecule repeats in every cell. A real layer has a range of gaps, and boundaries and dirt, and can spread aside to make room. A co-reactant can also change it, as by hydrolysing a silane's remaining ligands. So these numbers don't say whether a real film grows. No barrier in a layer has been checked against a measurement. Forty cases on layers were searched again, from another seed and with twice the effort. In r²SCAN+rVV10, 76 bound states moved by 0.06 eV on average (5% of the binding), and three were lower by 0.2 to 0.9 eV. 126 reactions' tops moved by 0.15 eV (13% of their mean distance from the gas's level): 12 were lower by 0.2 to 1.3 eV, and 14 higher by 0.2 to 1.0. So the fastest rate at 250 °C moved over a hundredfold on 17 of 75 faces. Both searches share their potentials and their rules for sites, and can miss the same path. These are calculated steps on ideal slabs, and no forecast of whether or where a film grows, even where the methods agree. A rule that we built on such steps called 22 of 50 published cases of selective deposition rightly (44%), where always saying “no selectivity” gets 25."], "members": [{"member": "amorphous Al₂O₃ with 7.2 OH per nm²", "note": "O–H* + MoO₂Cl₂ → O–MoO₂Cl* + HCl. Somewhere on its path other bonds changed too, or an inhibitor was pushed up.", "r²SCAN+rVV10": 0.68, "rev-vdW-DF2": 0.97, "optB88-vdW": 0.66, "HSE06-D3(BJ)": 0.82, "ωB97M-V": 0.76}, {"member": "amorphous SiO₂ with 4.1 OH per nm²", "note": "O–H* + MoO₂Cl₂ → O–MoO₂Cl* + HCl.", "r²SCAN+rVV10": 0.85, "rev-vdW-DF2": 1.14, "optB88-vdW": 0.89, "HSE06-D3(BJ)": 1.14, "ωB97M-V": 0.96}, {"member": "amorphous Si₃N₄ with 4.3 NH₂ and 4.3 NH per nm²", "note": "N–H* + MoO₂Cl₂ → N–MoO₂Cl* + HCl.", "r²SCAN+rVV10": 0.54, "rev-vdW-DF2": 0.76, "optB88-vdW": 0.51, "HSE06-D3(BJ)": 0.59, "ωB97M-V": 0.6}, {"member": "bare Mo(110)", "note": "MoO₂Cl₂ → MoOCl₂* + O*. The single point of the reaction's top lies 0.16 eV below the run that made its structure, so the two are probably in different electronic states.", "r²SCAN+rVV10": -1.57, "rev-vdW-DF2": -1.11, "optB88-vdW": -1.3}, {"member": "bare TiN(100)", "note": "[C₂F₃O₂]* + MoO₂Cl₂ → Cl* + [C₂F₃O₂]MoO₂Cl*, where the inhibitor's group is in square brackets. Its top is a constrained structure, and no saddle.", "r²SCAN+rVV10": 2.91, "rev-vdW-DF2": 3.52, "optB88-vdW": 3.2}], "agreement": {"margin": 0.1, "all methods": {"on_each_member's_sign": {"agree": 5, "disagree": 0}, "on_each_pair's_order": {"agree": 10, "disagree": 0}}, "rev-vdW-DF2 against r²SCAN+rVV10": {"on_each_member's_sign": {"agree": 5, "disagree": 0}, "on_each_pair's_order": {"agree": 10, "disagree": 0}, "mean_difference": 0.374, "mean_absolute_difference_as_percent_of_the_mean_size": 28.5, "mean_absolute_difference_in_changes_between_members_as_percent_of_their_mean_size": 10.2}, "optB88-vdW against r²SCAN+rVV10": {"on_each_member's_sign": {"agree": 5, "disagree": 0}, "on_each_pair's_order": {"agree": 10, "disagree": 0}, "mean_difference": 0.11, "mean_absolute_difference_as_percent_of_the_mean_size": 9.9, "mean_absolute_difference_in_changes_between_members_as_percent_of_their_mean_size": 10.0}, "HSE06-D3(BJ) against r²SCAN+rVV10": {"on_each_member's_sign": {"agree": 3, "disagree": 0}, "on_each_pair's_order": {"agree": 3, "disagree": 0}, "mean_difference": 0.16, "mean_absolute_difference_as_percent_of_the_mean_size": 23.2, "mean_absolute_difference_in_changes_between_members_as_percent_of_their_mean_size": 77.4}, "ωB97M-V against r²SCAN+rVV10": {"on_each_member's_sign": {"agree": 3, "disagree": 0}, "on_each_pair's_order": {"agree": 3, "disagree": 0}, "mean_difference": 0.0833, "mean_absolute_difference_as_percent_of_the_mean_size": 12.1, "mean_absolute_difference_in_changes_between_members_as_percent_of_their_mean_size": 16.1}}}, {"quantity": "the whole precursor's adsorption energy on the layer with one molecule missing, in eV", "methods_and_checks": ["Plane-wave PAW DFT on slabs in the DFT code. Learned potentials proposed the structures, r²SCAN+rVV10 converged them, and any other method is a single point on those. Energies have no zero-point terms. Each member has the fastest of its searched reactions, by transition-state theory at 250 °C and 10 Pa, so the sort can change along the series. A product can fall back until its by-product leaves, or until a further step uses it up, which is assumed to take a second. An H atom that splits off an arriving molecule on a metal is assumed not to return. The layer is one packing in a small periodic cell, on an ideal slab, and a missing molecule repeats in every cell. A real layer has a range of gaps, and boundaries and dirt, and can spread aside to make room. A co-reactant can also change it, as by hydrolysing a silane's remaining ligands. So these numbers don't say whether a real film grows. No barrier in a layer has been checked against a measurement. Forty cases on layers were searched again, from another seed and with twice the effort. In r²SCAN+rVV10, 76 bound states moved by 0.06 eV on average (5% of the binding), and three were lower by 0.2 to 0.9 eV. 126 reactions' tops moved by 0.15 eV (13% of their mean distance from the gas's level): 12 were lower by 0.2 to 1.3 eV, and 14 higher by 0.2 to 1.0. So the fastest rate at 250 °C moved over a hundredfold on 17 of 75 faces. Both searches share their potentials and their rules for sites, and can miss the same path. These are calculated steps on ideal slabs, and no forecast of whether or where a film grows, even where the methods agree. A rule that we built on such steps called 22 of 50 published cases of selective deposition rightly (44%), where always saying “no selectivity” gets 25."], "members": [{"member": "amorphous Al₂O₃ with 7.2 OH per nm²", "r²SCAN+rVV10": -1.2, "rev-vdW-DF2": -0.92, "optB88-vdW": -1.16, "HSE06-D3(BJ)": -1.19, "ωB97M-V": -1.13}, {"member": "amorphous SiO₂ with 4.1 OH per nm²", "r²SCAN+rVV10": -0.73, "rev-vdW-DF2": -0.56, "optB88-vdW": -0.8, "HSE06-D3(BJ)": -0.77, "ωB97M-V": -0.76}, {"member": "amorphous Si₃N₄ with 4.3 NH₂ and 4.3 NH per nm²", "r²SCAN+rVV10": -0.98, "rev-vdW-DF2": -0.78, "optB88-vdW": -1.01, "HSE06-D3(BJ)": -1.03, "ωB97M-V": -0.97}, {"member": "bare Mo(110)", "r²SCAN+rVV10": -2.31, "rev-vdW-DF2": -1.87, "optB88-vdW": -1.96}, {"member": "bare TiN(100)", "r²SCAN+rVV10": -2.1, "rev-vdW-DF2": -1.3, "optB88-vdW": -1.72}], "agreement": {"margin": 0.1, "all methods": {"on_each_member's_sign": {"agree": 5, "disagree": 0}, "on_each_pair's_order": {"agree": 10, "disagree": 0}}, "rev-vdW-DF2 against r²SCAN+rVV10": {"on_each_member's_sign": {"agree": 5, "disagree": 0}, "on_each_pair's_order": {"agree": 10, "disagree": 0}, "mean_difference": 0.378, "mean_absolute_difference_as_percent_of_the_mean_size": 25.8, "mean_absolute_difference_in_changes_between_members_as_percent_of_their_mean_size": 35.0}, "optB88-vdW against r²SCAN+rVV10": {"on_each_member's_sign": {"agree": 5, "disagree": 0}, "on_each_pair's_order": {"agree": 10, "disagree": 0}, "mean_difference": 0.134, "mean_absolute_difference_as_percent_of_the_mean_size": 11.9, "mean_absolute_difference_in_changes_between_members_as_percent_of_their_mean_size": 29.9}, "HSE06-D3(BJ) against r²SCAN+rVV10": {"on_each_member's_sign": {"agree": 3, "disagree": 0}, "on_each_pair's_order": {"agree": 3, "disagree": 0}, "mean_difference": -0.0267, "mean_absolute_difference_as_percent_of_the_mean_size": 3.4, "mean_absolute_difference_in_changes_between_members_as_percent_of_their_mean_size": 12.8}, "ωB97M-V against r²SCAN+rVV10": {"on_each_member's_sign": {"agree": 3, "disagree": 0}, "on_each_pair's_order": {"agree": 3, "disagree": 0}, "mean_difference": 0.0167, "mean_absolute_difference_as_percent_of_the_mean_size": 3.8, "mean_absolute_difference_in_changes_between_members_as_percent_of_their_mean_size": 21.3}}}, {"quantity": "the energy of the fastest reaction's top on the layer with one molecule missing, from the reactants, in eV", "methods_and_checks": ["Plane-wave PAW DFT on slabs in the DFT code. Learned potentials proposed the structures, r²SCAN+rVV10 converged them, and any other method is a single point on those. Energies have no zero-point terms. Each member has the fastest of its searched reactions, by transition-state theory at 250 °C and 10 Pa, so the sort can change along the series. A product can fall back until its by-product leaves, or until a further step uses it up, which is assumed to take a second. An H atom that splits off an arriving molecule on a metal is assumed not to return. The layer is one packing in a small periodic cell, on an ideal slab, and a missing molecule repeats in every cell. A real layer has a range of gaps, and boundaries and dirt, and can spread aside to make room. A co-reactant can also change it, as by hydrolysing a silane's remaining ligands. So these numbers don't say whether a real film grows. No barrier in a layer has been checked against a measurement. Forty cases on layers were searched again, from another seed and with twice the effort. In r²SCAN+rVV10, 76 bound states moved by 0.06 eV on average (5% of the binding), and three were lower by 0.2 to 0.9 eV. 126 reactions' tops moved by 0.15 eV (13% of their mean distance from the gas's level): 12 were lower by 0.2 to 1.3 eV, and 14 higher by 0.2 to 1.0. So the fastest rate at 250 °C moved over a hundredfold on 17 of 75 faces. Both searches share their potentials and their rules for sites, and can miss the same path. These are calculated steps on ideal slabs, and no forecast of whether or where a film grows, even where the methods agree. A rule that we built on such steps called 22 of 50 published cases of selective deposition rightly (44%), where always saying “no selectivity” gets 25."], "members": [{"member": "amorphous Al₂O₃ with 7.2 OH per nm²", "note": "O–H* + MoO₂Cl₂ → O–MoO₂Cl* + HCl.", "r²SCAN+rVV10": -0.31, "rev-vdW-DF2": -0.03, "optB88-vdW": -0.28, "HSE06-D3(BJ)": -0.37, "ωB97M-V": -0.37}, {"member": "amorphous SiO₂ with 4.1 OH per nm²", "note": "O–H* + MoO₂Cl₂ → O–MoO₂Cl* + HCl.", "r²SCAN+rVV10": 0.26, "rev-vdW-DF2": 0.55, "optB88-vdW": 0.3, "HSE06-D3(BJ)": 0.32, "ωB97M-V": 0.34}, {"member": "amorphous Si₃N₄ with 4.3 NH₂ and 4.3 NH per nm²", "note": "N–H* + MoO₂Cl₂ → N–MoO₂Cl* + HCl.", "r²SCAN+rVV10": 0.16, "rev-vdW-DF2": 0.33, "optB88-vdW": 0.12, "HSE06-D3(BJ)": 0.0, "ωB97M-V": 0.19}, {"member": "bare Mo(110)", "note": "MoO₂Cl₂ → MoO₂Cl* + Cl*. It rises to its products."}, {"member": "bare TiN(100)", "note": "[C₂F₃O₂]* + MoO₂Cl₂ → Cl* + [C₂F₃O₂]MoO₂Cl*, where the inhibitor's group is in square brackets.", "r²SCAN+rVV10": 1.19, "rev-vdW-DF2": 1.65, "optB88-vdW": 1.32}], "agreement": {"margin": 0.1, "all methods": {"on_each_member's_sign": {"agree": 2, "disagree": 0, "too_close_to_tell": 2}, "on_each_pair's_order": {"agree": 5, "disagree": 0, "too_close_to_tell": 1}}, "rev-vdW-DF2 against r²SCAN+rVV10": {"on_each_member's_sign": {"agree": 3, "disagree": 0, "too_close_to_tell": 1}, "on_each_pair's_order": {"agree": 5, "disagree": 0, "too_close_to_tell": 1}, "mean_difference": 0.3, "mean_absolute_difference_as_percent_of_the_mean_size": 62.5, "mean_absolute_difference_in_changes_between_members_as_percent_of_their_mean_size": 19.1}, "optB88-vdW against r²SCAN+rVV10": {"on_each_member's_sign": {"agree": 4, "disagree": 0}, "on_each_pair's_order": {"agree": 5, "disagree": 0, "too_close_to_tell": 1}, "mean_difference": 0.04, "mean_absolute_difference_as_percent_of_the_mean_size": 12.5, "mean_absolute_difference_in_changes_between_members_as_percent_of_their_mean_size": 11.3}, "HSE06-D3(BJ) against r²SCAN+rVV10": {"on_each_member's_sign": {"agree": 2, "disagree": 0, "too_close_to_tell": 1}, "on_each_pair's_order": {"agree": 2, "disagree": 0, "too_close_to_tell": 1}, "mean_difference": -0.0533, "mean_absolute_difference_as_percent_of_the_mean_size": 38.4, "mean_absolute_difference_in_changes_between_members_as_percent_of_their_mean_size": 38.6}, "ωB97M-V against r²SCAN+rVV10": {"on_each_member's_sign": {"agree": 3, "disagree": 0}, "on_each_pair's_order": {"agree": 2, "disagree": 0, "too_close_to_tell": 1}, "mean_difference": 0.0167, "mean_absolute_difference_as_percent_of_the_mean_size": 23.3, "mean_absolute_difference_in_changes_between_members_as_percent_of_their_mean_size": 24.6}}}]}